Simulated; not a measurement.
{"property": "segregation of a dopant, solute or vacancy to a planar fault", "host": "Al", "host_structure": "fcc", "fault": "top of the slip by 1/6[1 1 -2] on (1 1 1)", "guest": "Ni on a site of Al", "series": ["Guests on sites of Al at the top of the slip by 1/6[1 1 -2] on (1 1 1) in fcc Al"], "definition": "A segregation energy is that of the cell with the guest at a site, less that with it at the reference, 10.4 Å from the fault's middle. A negative one means that the fault binds the guest. The crystal has slipped by 0.62 of the vector, where its energy is highest, so a negative one lowers the barrier to slip.", "method": "r²SCAN, with plane waves and PAW, in a fixed periodic cell of 120 sites, in which the faults lie 23 Å apart and the guest 9.8 Å from its images. The learned potential PET-MAD, which knows no charge, relaxed 15 starts, with the guest or its neighbours pushed off each site. r²SCAN relaxed every atom, from each ideal site, keeping each start's symmetry, with each atomic plane's centre held sideways. The plane waves faded out smoothly about a cutoff of 480 eV, with Gaussian smearing of 0.2 eV, and energies are taken to zero width. It was relaxed on 4×4×2 k-points, and its energy is on 10×10×3. The DFT code's search for lower electronic states ran on each final structure, on the coarser mesh, and included magnetic ones. PBEsol and RPBE repeated the main sites as single points on r²SCAN's structures, at 360 and 360 eV. The structures were scaled by 1.005 for PBEsol and 1.018 for RPBE, which brings the pure host to that functional's own volume. There is no spin–orbit coupling, and no vibration or temperature. Neighbours are listed out to 3.45 Å, or to 1.22 times the nearest one's distance if that is more.", "known_errors": "These segregation energies haven't been checked against measurements. Wider or longer cells, or denser k-meshes, moved the energies of ten substitutional solutes in nonmagnetic elemental metals by 0.005 eV (5%) on average, and at most by 0.02. Larger cells weren't tried in compounds. A search with three times the starts and no symmetry changed one of 13 cases drawn at random, none of them an interstitial, by over 0.01 eV. That was Ni in TiN, by 0.06, which can leave its site in several directions. A metal's expansion is an estimate, corrected by the finer mesh's stress and a guessed stiffness, and can differ by 0.05 Å from its relaxed structure's.", "segregation_energy_on_the_site_nearest_the_fault's_middle_eV": {"r2SCAN": -0.015, "PBEsol": 0.0, "RPBE": 0.012}, "agreement": "The methods disagree on the sign. They span 0.027, or 300% of their mean size.", "lowest_site_near_the_fault": {"height_ang": -5.82, "segregation_energy_eV": {"r2SCAN": -0.032, "PBEsol": -0.032, "RPBE": -0.032}}, "sites": [{"height_ang": -1.19, "segregation_energy_eV": {"r2SCAN": -0.015, "PBEsol": 0.0, "RPBE": 0.012}, "r2SCAN": {"without_the_guest": {"neighbours_ang": "2 Al at 2.783, 6 Al at 2.825, 3 Al at 2.832, 1 Al at 3.283"}, "neighbours_ang": "2 Al at 2.591, 1 Al at 2.615, 2 Al at 2.678, 2 Al at 2.741, 2 Al at 2.769, 2 Al at 2.812", "move_off_the_site_ang": 0.22, "segregation_on_the_coarser_mesh_eV": -0.03}}, {"height_ang": -3.51, "segregation_energy_eV": {"r2SCAN": 0.051, "PBEsol": 0.056, "RPBE": 0.054}, "r2SCAN": {"without_the_guest": {"neighbours_ang": "9 Al at 2.824, 3 Al at 2.832"}, "neighbours_ang": "2 Al at 2.689, 1 Al at 2.699, 2 Al at 2.732, 2 Al at 2.752, 2 Al at 2.776, 1 Al at 2.797, 2 Al at 2.808", "move_off_the_site_ang": 0.08, "segregation_on_the_coarser_mesh_eV": 0.039}}, {"height_ang": -5.82, "segregation_energy_eV": {"r2SCAN": -0.032, "PBEsol": -0.032, "RPBE": -0.032}, "r2SCAN": {"without_the_guest": {"neighbours_ang": "12 Al at 2.825"}, "neighbours_ang": "2 Al at 2.733, 1 Al at 2.737, 3 Al at 2.747, 4 Al at 2.753, 2 Al at 2.758", "move_off_the_site_ang": 0.02, "segregation_on_the_coarser_mesh_eV": -0.051}}, {"height_ang": -8.12, "segregation_energy_eV": {"r2SCAN": -0.007}, "r2SCAN": {"without_the_guest": {"neighbours_ang": "12 Al at 2.826"}, "neighbours_ang": "6 Al at 2.745, 6 Al at 2.752", "move_off_the_site_ang": 0.0, "segregation_on_the_coarser_mesh_eV": -0.009}}, {"height_ang": -10.43, "role": "the reference", "stands_at_eV": 0.0, "r2SCAN": {"without_the_guest": {"neighbours_ang": "12 Al at 2.826"}, "neighbours_ang": "3 Al at 2.740, 3 Al at 2.748, 6 Al at 2.752", "move_off_the_site_ang": 0.0}}], "change_in_the_fault's_energy_for_each_percent_of_those_sites_mJ_per_m2": {"about": "It's an estimate for dilute guests spread at random, with no segregation. One part sums the energies on the 6 atomic planes of Al nearest the fault, and is uncertain by about 1.0, from the reference alone. The other is from the fault's own stress, as each per cent changes the lattice by −0.185%, taken as alike along all axes.", "r2SCAN": 0.3, "its_parts": {"from_the_sites": 0.2, "from_the_lattice": 0.1}}, "relaxation_volume_at_the_reference_from_the_cell's_pressure_r2SCAN_ang3": -8.9, "clean_fault_r2SCAN": {"energy_mJ_per_m2": 218, "expansion_along_the_normal_ang": 0.09, "volume_for_each_site_ang3": 16.02}, "perfect_crystal_r2SCAN": {"space_group": "Fm-3m (225)", "unstrained_cell_to_which_the_indices_refer": {"a_ang": 3.995, "b_ang": 3.995, "c_ang": 3.995, "alpha": 90.0, "beta": 90.0, "gamma": 90.0}, "bulk_modulus_at_fixed_shape_and_sites_GPa": 92}, "structures_r2SCAN": {"about": "The atoms are those nearest the guest, in Å from it, with z along the fault's normal.", "cell_ang": [[8.475, -4.893, 0.0], [0.0, 9.786, 0.0], [-0.537, 1.321, 23.177]], "at_a_height_of_-1.19_ang": ["Ni 0.000 0.000 0.000", "Al 1.347 -0.818 -2.057", "Al -0.035 1.576 -2.058", "Al -1.415 -0.817 -2.041", "Al 1.308 2.324 0.240", "Al 2.668 -0.029 0.240", "Al -1.366 -2.364 0.247", "Al -2.729 0.000 0.248", "Al -0.554 1.239 2.414", "Al 0.796 -1.099 2.415", "Al 1.355 -2.458 0.160", "Al -1.452 2.404 0.159", "Al -2.022 -1.168 2.639", "Al 2.283 1.318 2.630", "Al 2.813 1.624 -2.076", "Al -0.042 -3.313 -2.104", "Al -2.891 1.620 -2.104", "Al -0.575 -3.591 2.591", "Al -3.399 1.298 2.590", "Al 0.851 3.741 2.581", "Al 3.664 -1.134 2.582", "Al 1.378 0.797 -4.373", "Al -1.447 0.793 -4.375", "Al -0.037 -1.649 -4.374", "Al 4.172 -0.819 -2.067", "Al -1.455 4.046 -2.091", "Al 2.776 -3.283 -2.090", "Al -2.839 -3.260 -2.056", "Al 4.199 2.425 0.256", "Al 4.192 -2.475 0.216"], "at_the_reference": ["Ni 0.000 0.000 0.000", "Al 1.375 0.793 2.233", "Al 0.000 -1.587 2.234", "Al -1.374 0.794 2.233", "Al -1.374 -0.792 -2.243", "Al 1.374 -0.793 -2.244", "Al 0.000 1.587 -2.244", "Al 1.376 2.383 -0.005", "Al 2.752 0.000 -0.005", "Al -1.376 -2.383 -0.004", "Al 1.376 -2.383 -0.004", "Al -2.753 0.000 -0.004", "Al -1.376 2.384 -0.005", "Al 2.841 -1.640 2.296", "Al -2.842 -1.640 2.296", "Al 0.000 3.281 2.296", "Al 2.841 1.641 -2.307", "Al 0.000 -3.281 -2.307", "Al -2.841 1.641 -2.308", "Al 0.000 1.626 4.575", "Al -1.409 -0.813 4.575", "Al 1.408 -0.814 4.576", "Al 1.410 -4.054 2.284", "Al 1.407 0.814 -4.583", "Al 2.806 3.250 2.283", "Al 0.000 -1.625 -4.583", "Al -4.217 0.806 2.284", "Al -2.807 3.249 2.283", "Al -1.408 0.814 -4.583", "Al 4.217 -0.805 -2.295"]}, "run_times": ["r²SCAN relaxation of the perfect crystal, in the DFT code (1 atoms): 9 s on 8 vCPUs (AMD EPYC).", "r²SCAN single points of the perfect crystal, in the DFT code (10 atoms): 59 s on 8 vCPUs (AMD EPYC).", "r²SCAN relaxations and single points along a slip, in the DFT code, 2 runs (10 atoms): 62 to 598 s each on 16 vCPUs (AMD EPYC).", "a search of a guest's sites and forms on the learned potential PET-MAD (120 atoms): 59 s on 16 vCPUs (AMD EPYC).", "r²SCAN runs of the wide cell without a guest, in the DFT code, 2 runs (120 atoms): 137 to 200 s each on 16 vCPUs (AMD EPYC).", "r²SCAN relaxation and single point of a guest at one site, in the DFT code, 5 runs (120 atoms): 333 to 384 s each on 32 vCPUs (AMD EPYC).", "PBEsol search for the perfect crystal's volume, in the DFT code (1 atoms): 4 s on 8 vCPUs (AMD EPYC).", "PBEsol single points on r²SCAN's structures, in the DFT code, 4 runs (120 atoms): 394 to 702 s each on 16 vCPUs (Intel Xeon).", "RPBE search for the perfect crystal's volume, in the DFT code (1 atoms): 5 s on 8 vCPUs (AMD EPYC).", "RPBE single points on r²SCAN's structures, in the DFT code, 4 runs (120 atoms): 324 to 579 s each on 16 vCPUs (AMD EPYC, Intel Xeon)."]}